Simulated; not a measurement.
{"material": "F-43m CuCl(110) on P4₂/mnm CoF₂(100)", "family": "junctions of semiconductors and insulators", "design": {"substrate": "CoF2", "film": "CuCl", "fit": 1}, "method": "One abrupt interface between two stoichiometric slabs in vacuum, at 0 K, with the film strained to the substrate. Indices are on the axes of each space group's standard setting. Each crystal was relaxed beforehand in r²SCAN+rVV10 in VASP. The learned potential PET-MAD ranked its faces and endings, and with D3 chose the arrangement, and but for magnetic metals and some other magnets set the film's thinning and inner displacements and each slab's far face, which DFT holds as they are. r²SCAN+rVV10 in our DFT code (PAW, 480 eV, dipole correction) relaxed up to 6 Å on each side of the interface, and the same atoms of each slab alone, for up to three pairs of endings. The values are those of the pair with the highest work of separation less the cost of its two cuts, which is the potential's less what the bare slabs gain in DFT. Band edges are those of the unstrained bulk crystals in HSE06, plus any spin–orbit shift from r²SCAN in VASP, lined up by the atoms' potentials in each slab's middle, and followed to the interface along any field there.", "check_against_measurements": {"summary": "The valence offsets were compared with published measurements on 103 pairs, whatever face was measured, and the conduction offsets on 40, many of them derived from measured gaps. They were 0.91 and 0.93 eV off (root mean square). Half of the valence offsets were within 0.38 eV, but 19 missed by over 1 eV, and the worst by 3.9 eV. Sorted afterwards, those with a face that is said to be made neutral by a partly filled plane, or with a warning of a field, did no better than predicting no change, and those with a gap of over 6 eV were about 1.2 eV off. The work and the dipole are unchecked. About a fifth of the library was added after this comparison: most of its magnets, ordered alloys and semimetals, every crystal of over 24 atoms, and those with Pr, Nd or a noble gas.", "properties": {"valence offset": {"bar": "missed, with a mean error in a change of 0.92 eV, against a bar of 0.35 and 1.76 for predicting no change", "least_change_taken_as_resolved": "0.95 eV"}, "conduction offset": {"bar": "missed, with a mean error in a change of 0.70 eV, against a bar of 0.35 and 1.42 for predicting no change", "least_change_taken_as_resolved": "0.95 eV"}}}, "known_limit": "Our DFT code often warns that a k-mesh, which is shifted off Γ, lacks the crystal's symmetry. For 107 bulk crystals with that warning, the HSE06 gaps were within 0.1 eV of VASP's. Its effect on the slabs is untested.", "warnings": ["HSE06 can miss a magnet's gap by over 1 eV. It makes those of iron(III)'s and chromium(III)'s oxides too wide, and those of manganese(II)'s compounds too narrow.", "Nothing tests how far the two crystals would react in time, or whether this interface could be grown. Other faces, endings or oxygen contents can give very different values."], "caution": "Some of these results are doubtful; see the notes after them.", "substrate": {"formula": "CoF2", "space_group": "P4_2/mnm", "lattice_lengths_A": [4.632, 4.632, 3.179], "face": "(100)", "cells_in_the_ending": 1, "outer_planes_before_relaxing": "F, Co at 0.9 Å, F at 1.8 Å, F at 2.3 Å", "on_the_relaxed_bare_face": "each element's outermost atom lies at a depth of 0.0 Å for F and 1.0 Å for Co", "space_group_note": "The group is that without the spins. The cell was relaxed in a magnetic order of lower symmetry.", "hse06_gap_eV": 4.97, "r2scan_rvv10_gap_without_spin_orbit_coupling_eV": 1.71, "spin_orbit_coupling_included": false, "bare_ionisation_energy_eV": 8.06, "bare_electron_affinity_eV": 3.09}, "film": {"formula": "CuCl", "space_group": "F-43m", "lattice_lengths_A": [5.329, 5.329, 5.329], "face": "(110)", "cells_in_the_ending": 1, "outer_planes_before_relaxing": "CuCl, CuCl at 1.9 Å", "on_the_relaxed_bare_face": "each element's outermost atom lies at a depth of 0.0 Å for Cl and 1.1 Å for Cu", "note": "The lattice lengths are the unstrained crystal's, and the bare levels the strained film's.", "hse06_gap_eV": 2.36, "r2scan_rvv10_gap_without_spin_orbit_coupling_eV": 0.94, "spin_orbit_coupling_included": true, "bare_ionisation_energy_eV": 5.89, "bare_electron_affinity_eV": 3.53}, "fit": "3 cells of CuCl(110) on 4 of CoF₂(100), with [1-1-2] along [001], in 58.9 Å² and 168 atoms; the film is strained by +0.4% and −2.6% in the plane and +1.5% along its normal", "values": {"valence_offset_eV": 1.95, "conduction_offset_eV": -0.66, "work_of_separation_J_per_m2": 0.22, "shortest_distance_across_A": 2.32, "interface_dipole_eV": -0.22, "alignment": "straddling (type I), with the lower conduction edge in CuCl and the higher valence edge in CuCl"}, "standard_errors": {}, "definitions": {"valence_offset_eV": "The film's valence edge less the substrate's.", "conduction_offset_eV": "The film's conduction edge less the substrate's.", "work_of_separation_J_per_m2": "The energy to part the interface into two relaxed slabs, with the film still strained.", "shortest_distance_across_A": "The shortest distance between an atom of the substrate and one of the film.", "interface_dipole_eV": "How far joining raises the film's levels against the substrate's, from where a common vacuum level puts them."}, "search": ["the learned potential PET-MAD, with D3's dispersion, relaxed 32 placings, and has a work of separation of 0.27 J/m² for this one", "CoF₂ ends, before relaxing and in one cell of its face, in F, Co at 0.9 Å, F at 1.8 Å, F at 2.3 Å", "CuCl ends, before relaxing and in one cell of its face, in CuCl, CuCl at 1.9 Å", "the potential has no spin, and was given Zn in place of Co"], "other_endings": [], "bonding": "shortest distance across 2.32 Å (Cu–F, the film's atom first); contacts within 1.17 times their covalent radii and 0.7 Å of both atoms' shortest: none", "magnetism": ["bulk CoF₂ is antiferromagnetic, with 2.7 µB on Co, which came lowest from 7 collinear starts in VASP's r²SCAN before it was relaxed; longer and non-collinear orders weren't tried, and the real crystal's may differ", "in our DFT code's spheres, which differ from VASP's, its magnetic atoms nearest the interface have 2.5 to 2.6 µB on Co, against 2.5 µB on Co at the bare face; inside the slab they have 2.6 µB on Co", "CoF₂'s cells are counted as magnetic ones, and its slab's moments needn't cancel", "with spins started as in the bulk, the joined cell has 0.0 µB, and its parts 0.0"], "moments_of_the_structures_atoms_bohr_magnetons": [-0.09, -2.53, -0.01, 0.02, 2.58, 0.02, -0.02, -2.58, -0.02, 0.02, 2.58, 0.02, -0.02, -2.58, -0.02, 0.02, 2.58, 0.02, -0.02, -2.58, -0.02, 0.02, 2.55, 0.08, -0.09, -2.53, -0.01, 0.02, 2.58, 0.02, -0.02, -2.58, -0.02, 0.02, 2.58, 0.02, -0.02, -2.58, -0.02, 0.02, 2.58, 0.02, -0.02, -2.6, -0.02, 0.01, 2.54, 0.09, -0.09, -2.53, -0.01, 0.02, 2.58, 0.02, -0.02, -2.58, -0.02, 0.02, 2.58, 0.02, -0.02, -2.58, -0.02, 0.02, 2.58, 0.02, -0.02, -2.57, -0.02, 0.01, 2.53, 0.09, -0.09, -2.53, -0.01, 0.02, 2.58, 0.02, -0.02, -2.58, -0.02, 0.02, 2.58, 0.02, -0.02, -2.58, -0.02, 0.02, 2.58, 0.02, -0.03, -2.6, -0.02, 0.02, 2.56, 0.08, -0.0, 0.0, 0.0, 0.0, 0.0, 0.0, 0.0, 0.0, 0.0, 0.0, 0.0, 0.0, 0.0, 0.0, 0.0, 0.0, 0.0, 0.0, 0.0, 0.0, 0.0, 0.0, 0.0, 0.01, -0.0, -0.0, 0.0, 0.0, 0.0, -0.0, 0.0, 0.0, 0.0, 0.0, 0.0, 0.0, 0.0, 0.0, 0.0, 0.0, 0.0, 0.0, 0.0, 0.0, 0.0, 0.0, 0.0, 0.01, 0.0, 0.0, 0.0, 0.0, 0.0, 0.0, 0.0, 0.0, 0.0, 0.0, 0.0, 0.0, 0.0, 0.0, 0.0, 0.0, 0.0, 0.0, 0.0, 0.0, 0.0, 0.0, 0.0, 0.02], "structure": {"cell_A": [[6.358, 0.0, 0.0], [0.0, 9.263, 0.0], [0.0, 0.0, 56.0]], "symbols": "F Co F F Co F F Co F F Co F F Co F F Co F F Co F F Co F F Co F F Co F F Co F F Co F F Co F F Co F F Co F F Co F F Co F F Co F F Co F F Co F F Co F F Co F F Co F F Co F F Co F F Co F F Co F F Co F F Co F F Co F F Co F F Co F Cu Cl Cu Cl Cu Cl Cu Cl Cu Cl Cu Cl Cu Cl Cu Cl Cu Cl Cu Cl Cu Cl Cu Cl Cu Cl Cu Cl Cu Cl Cu Cl Cu Cl Cu Cl Cu Cl Cu Cl Cu Cl Cu Cl Cu Cl Cu Cl Cu Cl Cu Cl Cu Cl Cu Cl Cu Cl Cu Cl Cu Cl Cu Cl Cu Cl Cu Cl Cu Cl Cu Cl", "substrate_atoms": 96, "positions_from_the_learned_potential_A": [[6.36, 1.7, 7.34], [1.59, 2.27, 8.3], [6.36, 3.33, 9.17], [1.59, 0.96, 9.79], [6.36, 4.63, 10.67], [1.59, 3.7, 11.57], [0.0, 1.39, 12.11], [1.59, 2.32, 13.01], [0.0, 3.23, 13.92], [1.59, 0.91, 14.42], [0.0, 4.63, 15.33], [1.59, 3.72, 16.24], [0.0, 1.41, 16.74], [1.59, 2.32, 17.65], [0.0, 3.23, 18.56], [1.59, 0.91, 19.05], [0.0, 4.63, 19.96], [1.59, 3.73, 20.87], [0.02, 1.38, 21.41], [1.59, 2.33, 22.26], [6.35, 3.27, 23.15], [1.59, 1.1, 23.85], [0.04, 0.02, 24.63], [1.51, 3.87, 25.67], [6.36, 6.33, 7.34], [1.59, 6.9, 8.3], [6.36, 7.96, 9.17], [1.59, 5.59, 9.79], [6.36, 0.0, 10.67], [1.59, 8.34, 11.57], [0.0, 6.02, 12.11], [1.59, 6.95, 13.01], [0.0, 7.86, 13.92], [1.59, 5.54, 14.42], [0.0, 9.26, 15.33], [1.59, 8.35, 16.24], [0.0, 6.04, 16.74], [1.59, 6.95, 17.65], [0.0, 7.86, 18.56], [1.59, 5.54, 19.05], [0.0, 0.0, 19.96], [1.59, 8.34, 20.93], [0.01, 5.98, 21.49], [1.6, 6.94, 22.35], [6.34, 7.86, 23.27], [1.61, 5.61, 23.9], [6.32, 4.58, 24.62], [1.66, 8.49, 25.45], [3.18, 1.7, 7.34], [4.77, 2.27, 8.3], [3.18, 3.33, 9.17], [4.77, 0.96, 9.79], [3.18, 4.63, 10.67], [4.77, 3.7, 11.57], [3.18, 1.39, 12.11], [4.77, 2.32, 13.01], [3.18, 3.23, 13.92], [4.77, 0.91, 14.42], [3.18, 4.63, 15.33], [4.77, 3.72, 16.24], [3.18, 1.41, 16.74], [4.77, 2.32, 17.65], [3.18, 3.23, 18.56], [4.77, 0.91, 19.05], [3.18, 4.63, 19.96], [4.77, 3.73, 20.88], [3.17, 1.38, 21.41], [4.77, 2.32, 22.25], [3.18, 3.25, 23.2], [4.79, 0.93, 23.67], [3.2, 0.05, 24.59], [4.79, 3.75, 25.52], [3.18, 6.33, 7.34], [4.77, 6.9, 8.3], [3.18, 7.96, 9.17], [4.77, 5.59, 9.79], [3.18, 0.0, 10.67], [4.77, 8.34, 11.57], [3.18, 6.02, 12.11], [4.77, 6.95, 13.01], [3.18, 7.86, 13.92], [4.77, 5.54, 14.42], [3.18, 9.26, 15.33], [4.77, 8.35, 16.24], [3.18, 6.04, 16.74], [4.77, 6.95, 17.65], [3.18, 7.86, 18.56], [4.77, 5.54, 19.05], [3.18, 0.0, 19.96], [4.77, 8.34, 20.9], [3.17, 5.99, 21.47], [4.77, 6.93, 22.3], [3.21, 7.89, 23.23], [4.74, 5.67, 23.92], [3.18, 4.52, 24.71], [4.78, 9.2, 25.85], [0.7, 6.58, 47.58], [0.27, 4.62, 48.66], [3.07, 7.26, 46.6], [5.49, 7.82, 46.49], [0.41, 6.7, 45.03], [0.38, 4.49, 44.45], [3.68, 6.66, 42.73], [5.85, 7.44, 42.73], [0.5, 6.66, 40.82], [0.55, 4.35, 40.82], [3.68, 6.66, 38.91], [5.85, 7.44, 38.91], [0.5, 6.66, 36.99], [0.55, 4.35, 37.0], [3.68, 6.66, 35.08], [5.85, 7.44, 35.09], [0.5, 6.66, 33.17], [0.55, 4.35, 33.17], [3.58, 6.66, 31.02], [5.76, 7.5, 31.37], [0.2, 6.94, 29.34], [0.07, 4.43, 29.38], [4.18, 7.07, 28.36], [6.06, 6.96, 27.16], [2.82, 0.41, 47.58], [2.39, 7.71, 48.66], [5.19, 1.08, 46.6], [1.25, 1.64, 46.49], [2.53, 0.53, 45.03], [2.5, 7.58, 44.45], [5.8, 0.48, 42.73], [1.61, 1.27, 42.73], [2.62, 0.48, 40.82], [2.67, 7.44, 40.82], [5.8, 0.48, 38.91], [1.61, 1.27, 38.91], [2.62, 0.48, 36.99], [2.67, 7.44, 37.0], [5.8, 0.48, 35.08], [1.61, 1.27, 35.09], [2.62, 0.48, 33.17], [2.67, 7.44, 33.17], [5.77, 0.51, 31.18], [1.51, 1.39, 31.39], [2.37, 1.39, 29.25], [2.44, 7.84, 29.51], [5.69, 9.08, 27.9], [1.14, 1.28, 27.42], [4.94, 3.5, 47.58], [4.51, 1.53, 48.66], [0.95, 4.17, 46.6], [3.37, 4.73, 46.49], [4.65, 3.62, 45.03], [4.62, 1.4, 44.45], [1.56, 3.57, 42.73], [3.73, 4.35, 42.73], [4.74, 3.57, 40.82], [4.79, 1.27, 40.82], [1.56, 3.57, 38.91], [3.73, 4.35, 38.91], [4.74, 3.57, 36.99], [4.79, 1.27, 37.0], [1.56, 3.57, 35.08], [3.73, 4.35, 35.09], [4.74, 3.57, 33.17], [4.79, 1.27, 33.17], [1.73, 3.57, 30.56], [3.64, 4.43, 31.35], [4.04, 3.41, 29.02], [4.67, 1.27, 29.34], [1.62, 3.43, 27.85], [3.25, 5.01, 27.73]], "relaxed_positions_A": [[6.36, 1.7, 7.34], [1.59, 2.27, 8.3], [6.36, 3.33, 9.17], [1.59, 0.96, 9.79], [6.36, 4.63, 10.67], [1.59, 3.7, 11.57], [0.0, 1.39, 12.11], [1.59, 2.32, 13.01], [0.0, 3.23, 13.92], [1.59, 0.91, 14.42], [0.0, 4.63, 15.33], [1.59, 3.72, 16.24], [0.0, 1.41, 16.74], [1.59, 2.32, 17.65], [0.0, 3.23, 18.56], [1.59, 0.91, 19.05], [0.0, 4.63, 19.96], [1.59, 3.72, 20.84], [0.01, 1.41, 21.37], [1.59, 2.35, 22.28], [6.36, 3.34, 23.09], [1.57, 1.07, 23.81], [0.08, -0.01, 24.72], [1.49, 3.76, 25.58], [6.36, 6.33, 7.34], [1.59, 6.9, 8.3], [6.36, 7.96, 9.17], [1.59, 5.59, 9.79], [6.36, 0.0, 10.67], [1.59, 8.34, 11.57], [0.0, 6.02, 12.11], [1.59, 6.95, 13.01], [0.0, 7.86, 13.92], [1.59, 5.54, 14.42], [0.0, 9.26, 15.33], [1.59, 8.35, 16.24], [0.0, 6.04, 16.74], [1.59, 6.95, 17.65], [0.0, 7.86, 18.56], [1.59, 5.54, 19.05], [0.0, 0.0, 19.96], [1.59, 8.33, 20.9], [0.01, 6.0, 21.46], [1.59, 6.94, 22.37], [6.33, 7.88, 23.26], [1.61, 5.62, 23.9], [6.32, 4.58, 24.65], [1.71, 8.41, 25.43], [3.18, 1.7, 7.34], [4.77, 2.27, 8.3], [3.18, 3.33, 9.17], [4.77, 0.96, 9.79], [3.18, 4.63, 10.67], [4.77, 3.7, 11.57], [3.18, 1.39, 12.11], [4.77, 2.32, 13.01], [3.18, 3.23, 13.92], [4.77, 0.91, 14.42], [3.18, 4.63, 15.33], [4.77, 3.72, 16.24], [3.18, 1.41, 16.74], [4.77, 2.32, 17.65], [3.18, 3.23, 18.56], [4.77, 0.91, 19.05], [3.18, 4.63, 19.96], [4.76, 3.72, 20.85], [3.17, 1.4, 21.39], [4.77, 2.34, 22.28], [3.18, 3.29, 23.19], [4.82, 0.92, 23.65], [3.22, 0.07, 24.61], [4.82, 3.64, 25.44], [3.18, 6.33, 7.34], [4.77, 6.9, 8.3], [3.18, 7.96, 9.17], [4.77, 5.59, 9.79], [3.18, 0.0, 10.67], [4.77, 8.34, 11.57], [3.18, 6.02, 12.11], [4.77, 6.95, 13.01], [3.18, 7.86, 13.92], [4.77, 5.54, 14.42], [3.18, 9.26, 15.33], [4.77, 8.35, 16.24], [3.18, 6.04, 16.74], [4.77, 6.95, 17.65], [3.18, 7.86, 18.56], [4.77, 5.54, 19.05], [3.18, 0.0, 19.96], [4.77, 8.32, 20.87], [3.17, 6.0, 21.45], [4.77, 6.94, 22.33], [3.21, 7.93, 23.18], [4.73, 5.67, 23.92], [3.18, 4.53, 24.79], [4.78, 9.19, 25.83], [0.72, 6.57, 47.53], [0.3, 4.61, 48.6], [3.09, 7.25, 46.54], [5.51, 7.81, 46.43], [0.43, 6.7, 44.97], [0.4, 4.48, 44.39], [3.7, 6.65, 42.67], [5.87, 7.43, 42.68], [0.52, 6.65, 40.76], [0.57, 4.34, 40.77], [3.7, 6.65, 38.85], [5.87, 7.43, 38.85], [0.52, 6.65, 36.94], [0.57, 4.34, 36.94], [3.7, 6.65, 35.03], [5.87, 7.43, 35.03], [0.52, 6.65, 33.11], [0.57, 4.34, 33.12], [3.58, 6.71, 31.0], [5.78, 7.49, 31.32], [0.17, 6.91, 29.27], [0.07, 4.44, 29.32], [4.19, 7.04, 28.31], [6.06, 6.91, 27.04], [2.84, 0.4, 47.53], [2.41, 7.7, 48.6], [5.21, 1.07, 46.54], [1.27, 1.64, 46.43], [2.55, 0.52, 44.97], [2.52, 7.57, 44.39], [5.82, 0.47, 42.67], [1.63, 1.26, 42.68], [2.64, 0.47, 40.76], [2.69, 7.43, 40.77], [5.82, 0.47, 38.85], [1.63, 1.26, 38.85], [2.64, 0.47, 36.94], [2.69, 7.43, 36.94], [5.82, 0.47, 35.03], [1.63, 1.26, 35.03], [2.64, 0.47, 33.11], [2.69, 7.43, 33.12], [5.74, 0.51, 31.14], [1.52, 1.35, 31.33], [2.37, 1.34, 29.2], [2.43, 7.82, 29.41], [5.72, 9.01, 27.94], [1.14, 1.26, 27.31], [4.96, 3.49, 47.53], [4.53, 1.52, 48.6], [0.97, 4.16, 46.54], [3.39, 4.72, 46.43], [4.67, 3.61, 44.97], [4.64, 1.39, 44.39], [1.58, 3.56, 42.67], [3.75, 4.34, 42.68], [4.76, 3.56, 40.76], [4.81, 1.26, 40.77], [1.58, 3.56, 38.85], [3.75, 4.34, 38.85], [4.76, 3.56, 36.94], [4.81, 1.26, 36.94], [1.58, 3.56, 35.03], [3.75, 4.34, 35.03], [4.76, 3.56, 33.11], [4.81, 1.26, 33.12], [1.68, 3.55, 30.58], [3.65, 4.43, 31.27], [3.96, 3.5, 29.04], [4.68, 1.3, 29.27], [1.62, 3.4, 27.88], [3.23, 5.0, 27.5]], "largest_force_eV_per_A": 0.067}, "notes_on_the_results": {"warnings": ["CoF₂'s d shells can be filled in several ways of nearly equal energy, and no lower one was sought, in the bulk or in a slab. Its gap and the work are less sure for that."]}, "run_times": ["structure search with the learned potential PET-MAD and D3 (168 atoms): 610 s on 16 vCPUs (AMD EPYC).", "r²SCAN+rVV10 potentials and edges of a bulk crystal in our DFT code, 2 runs (2 to 6 atoms): 4 to 6 s each on 16 vCPUs (AMD EPYC).", "HSE06 band edges of a bulk crystal in our DFT code, 2 runs (2 to 6 atoms): 5 to 8 s each on 16 vCPUs (AMD EPYC).", "r²SCAN+rVV10 relaxation of a slab in our DFT code, 3 runs (72 to 168 atoms): 138 to 3,572 s each on 16 vCPUs (AMD EPYC, Intel Xeon).", "r²SCAN+rVV10 single point of a slab in our DFT code, 3 runs (72 to 168 atoms): 52 to 2,985 s each on 16 vCPUs (AMD EPYC, Intel Xeon)."]}